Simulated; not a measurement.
{"formula": "Li4Gd3Si4", "space_group": "Immm", "property": "Bader charges", "method": {"name": "r²SCAN, with Bader's analysis of the density", "program": "our DFT code", "known_error": "In our tests on over 100 crystals, our DFT code's and VASP's mean charges of an element differed by 0.01 e in the median, and by about 0.3 e at most, in perchlorates, where our DFT code's match a calculation with all the electrons."}, "notes": ["Sites are numbered by element in the order of the structure's list, and are given only where an element's atoms differ by 0.05 e or more.", "A Bader charge is not an oxidation state: in a salt it's usually smaller, and in an alloy it also counts how the atoms share the space.", "Our own script averages the atoms' charges, and gives any maximum of the density on a bond between two like atoms of a non-metal or metalloid to those atoms.", "Electrons between the atoms, as in an electride, count as an atom's unless the density has a maximum there.", "The remaining notes are on the crystal's structure and ground state.", "r²SCAN can choose the wrong magnetic order in a metal."], "caution": "The crystal's structure or ground state is in some doubt; see the notes after the results.", "structure": {"cell": {"a": 4.325, "b": 6.652, "c": 14.331}, "sites": [["Li", "8l", 0, 0.3084, 0.3282], ["Gd", "2a", 0, 0, 0], ["Gd", "4j", 0.5, 0, 0.3697], ["Si", "4h", 0, 0.1785, 0.5], ["Si", "4i", 0, 0, 0.2123]], "relaxed_in": "r²SCAN", "starting_structure": "a guess, made by putting other elements into another crystal's structure, and relaxing or resizing it with learned potentials"}, "values": {"mean_charges_e": {"Li": 0.83, "Gd": 1.46, "Si": -1.93}, "charges_of_unlike_sites_e": {"Gd1": 1.51, "Gd2": 1.44, "Si1": -1.62, "Si2": -2.23}, "mean_basin_volumes_Å3": {"Li": 3.4, "Gd": 19.4, "Si": 33.6}}, "ground_state": {"method": "r²SCAN", "program": "our DFT code", "energy_above_hull_meV_per_atom": 6, "magnetic_order": "antiferromagnetic", "kind_of_order_is_decided_in_this_method": false}, "notes_on_the_results": {"notes": ["The remaining notes are on the crystal's structure and ground state.", "The magnetic order is undecided, since the lowest states are too close to rank with confidence."]}, "run_times": {"this_property": ["Our DFT code, r²SCAN single point with Bader charges (22 atoms, 240 k-points, spin-polarised): 24 s on 16 vCPUs (AMD EPYC)."]}}